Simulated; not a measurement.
{"reaction": "AlH(CH3)2 + Al(N(CH3)2)3 → Al(N(CH3)2)(CH3)2 + AlH(N(CH3)2)2", "what": "Exchange of ligands in the gas: H on Al changes places with N(CH3)2 on the Al of Al(N(CH3)2)3.", "about": "One reaction of two uncharged molecules in the gas. The first is a precursor for atomic layer or chemical vapour deposition, a fragment of one or the product of its earlier exchanges, and the other a co-reactant, etchant, by-product or radical that it may meet. Such reactions run where doses overlap, and are only analogues of those on a surface. The reaction was listed by rule, so the same pair may react faster in another way, and its molecules may never have been made. Each is taken as a monomer, though some, such as BH3 and many of Al's, dimerise. Formulas show which atoms are joined, and no multiple bonds.", "method": {"program": "PySCF 2.15.1, in Gaussian basis sets with density fitting. Elements beyond Kr have scalar-relativistic core potentials, and lighter ones no relativity.", "search": "The learned potential OrbMol-v2 searched each molecule's shapes, conformers and spins. It sought the path from random guesses with the bonds half made, and by drawing the free molecules together, and followed each saddle down on both sides. Isomers of one complex are taken to interconvert freely.", "structures": "The lowest few forms of each molecule and the lowest path's saddles were relaxed in ωB97X-D3(BJ), in def2-TZVP with def2-SVP on C and H. So were that path's intermediates, and the reactants' complex and the deepest one where the potential binds them by over 34 kJ/mol, in one whole spin. That functional also gave the harmonic vibrations (by finite differences), the dipoles, the Mayer bond orders and the Hirshfeld charges, whose free atoms are spherical, spin-restricted Hartree–Fock ones.", "energies": "Single points on those structures in def2-TZVPD, with no counterpoise correction. ωB97M-V is the main method, and each molecule has the spin that is lowest in it. Open shells are unrestricted, and so is a singlet saddle, pair's complex or molecule with a partly filled d shell, where ωB97X-D3(BJ) finds that lower. Those states were tested for stability only in that functional, from which the others start. The d⁰ molecules of Cr, Ru and Os were tested too, unless a doubt says otherwise, but are taken as open shells only where all four functionals prefer that by 8 kJ/mol or more, since exact exchange favours it. Other singlet molecules are restricted and untested. r²SCAN has no exact exchange, and usually puts barriers too low. Spin–orbit coupling is left out, but for the levels of free O, OH and halogen atoms, which are from separate first-order PBE0 runs in our DFT code.", "thermal_terms": "Ideal gases at 1 bar, of rigid rotors with unscaled harmonic vibrations, each in one conformer. The entropy of modes under about 100 cm⁻¹ is damped by Grimme's formula. All the methods share these terms.", "rates": "Transition-state theory from the free reactants over each saddle, with Eckart's tunnelling. That is in series with their meeting, as hard spheres 5 Å across, and with the products' parting, by detailed balance with such a meeting (or for a single product, with its falling apart at kT/h). They're forward rates, in the limit of high pressure, with any complex in a steady state. An error of 10 kJ/mol changes one eightfold at 300 °C. The shared entropies' error can be tenfold too, and isn't in the spread."}, "known_errors": ["Against measurements on small molecules, ωB97M-V missed three of our five marks. Its reaction enthalpies are off by 7 kJ/mol on average (8%) in 27 cases with no transition metal, which passed, and by 20 (24%) in 14 with one, which missed. Its 16 rates of abstraction are off threefold on average, which passed. Its 12 other rates are off twentyfold, and their changes between like cases by 106%, which missed. The worst are its only two of transition metals: Ti(NMe2)4 with NH3 is ten million times too slow, for no known reason, and Fe(CO)4 with H2, which changes spin, 20,000 times too fast. Its 20 activation energies are off by 7 kJ/mol (42%), which missed. In that order CCSD(T), which lacks that Ti case, is off by 6%, 16%, elevenfold, eightfold and 21%. Four more cases have no calculated rate. Nearly all the rates are of silanes and germanes, and none is of Mo, W, Ru, Rh or Ir, nor of an exchange between centres, a silylation, an addition to an oxo or a transfer of O.", "In 47 random cases with a rate, most of them small, a separate search from other random starts gave one over ten times higher in 1 (2%), by 300,000 times, and over ten times lower in 2.", "DFT refines only the potential's lowest saddle for a stage, unless that fails. "], "molecules": {"AlH(CH3)2": {"spin": "singlet", "reacting_bonds": ["Al–H 1.59 Å, order 0.94"], "charges_e": ["Al +0.55"], "dipole_D": 0.75, "symmetry_number": 2}, "Al(N(CH3)2)3": {"spin": "singlet", "reacting_bonds": ["Al–N 1.78 Å, order 1.11"], "charges_e": ["Al +0.58"], "dipole_D": 0.0, "symmetry_number": 6}, "Al(N(CH3)2)(CH3)2": {"spin": "singlet", "reacting_bonds": ["Al–N 1.78 Å, order 1.14"], "charges_e": ["Al +0.57"], "dipole_D": 0.17, "symmetry_number": 2}, "AlH(N(CH3)2)2": {"spin": "singlet", "reacting_bonds": ["Al–H 1.58 Å, order 0.98"], "charges_e": ["Al +0.53"], "dipole_D": 0.94, "symmetry_number": 2}}, "reaction_enthalpy_at_298_K_kJ_mol": {"ωB97M-V": -20.0, "PW6B95-D3(BJ)": -19.6, "PBE0-D3(BJ)": -21.0, "r²SCAN-D4": -21.5, "range": "1.9 kJ/mol, 9% of their mean size", "signs": "agree"}, "of_which_zero_point_kJ_mol": 2.7, "reaction_entropy_at_298_K_J_mol_K": 7.7, "ωB97M-V_reaction_free_energy_at_1_bar_kJ_mol": {"100 °C": -23.1, "200 °C": -24.3, "300 °C": -25.5, "400 °C": -26.7}, "paths": [{"whole_spin": "singlet", "tries": 100, "path": "The lowest found. A lower one may exist.", "stages": [{"no_barrier": "On the potential the free reactants can fall together into an intermediate with both the old and the new bonds with no barrier. ωB97X-D3(BJ) single points at 26 places on that approach, from +4 to -208 kJ/mol over those molecules in their lowest spins, show none over 4 kJ/mol, though one between two of them wouldn't show, and that functional and basis tend to bind more than ωB97M-V does."}, {"no_barrier": "On the potential the free products can fall together into an intermediate with both the old and the new bonds with no barrier. ωB97X-D3(BJ) single points at 21 places on that approach, from +5 to -187 kJ/mol over those molecules in their lowest spins, show none over 4 kJ/mol, though one between two of them wouldn't show, and that functional and basis tend to bind more than ωB97M-V does."}], "lowest_complexes_found": [{"what": "the products' complex", "enthalpy_over_the_free_reactants_at_298_K_kJ_mol": {"ωB97M-V": -246.7, "PW6B95-D3(BJ)": -242.7, "PBE0-D3(BJ)": -247.0, "r²SCAN-D4": -244.2, "range": "4.3 kJ/mol, 2% of their mean size", "signs": "agree"}, "entropy_at_298_K_J_mol_K": -213.0, "parting": ["Al–H 3.93 Å, order 0.00", "Al–N 1.96 Å, order 0.64"], "forming": ["Al–N 1.96 Å, order 0.62", "Al–H 1.59 Å, order 1.00"], "other_bonds_between_the_two": ["Al–N 1.96 Å, order 0.62"], "charge_on_the_first_reactants_atoms_e": -0.16}, {"what": "an intermediate with both the old and the new bonds", "enthalpy_over_the_free_reactants_at_298_K_kJ_mol": {"ωB97M-V": -170.5, "PW6B95-D3(BJ)": -174.1, "PBE0-D3(BJ)": -177.9, "r²SCAN-D4": -175.6, "range": "7.4 kJ/mol, 4% of their mean size", "signs": "agree"}, "entropy_at_298_K_J_mol_K": -183.4, "parting": ["Al–H 1.76 Å, order 0.45", "Al–N 1.96 Å, order 0.65"], "forming": ["Al–N 1.95 Å, order 0.62", "Al–H 1.73 Å, order 0.51"], "other_bonds_between_the_two": ["Al–Al 2.66 Å, order 0.16"], "charge_on_the_first_reactants_atoms_e": -0.05}, {"what": "the reactants' complex", "enthalpy_over_the_free_reactants_at_298_K_kJ_mol": {"ωB97M-V": -145.6, "PW6B95-D3(BJ)": -146.0, "PBE0-D3(BJ)": -150.7, "r²SCAN-D4": -148.6, "range": "5.1 kJ/mol, 3% of their mean size", "signs": "agree"}, "entropy_at_298_K_J_mol_K": -191.1, "parting": ["Al–H 1.59 Å, order 0.98", "Al–N 1.95 Å, order 0.66"], "forming": ["Al–N 1.94 Å, order 0.62", "Al–H 3.54 Å, order 0.00"], "other_bonds_between_the_two": ["Al–Al 2.67 Å, order 0.14", "C–Al 2.13 Å, order 0.66"], "charge_on_the_first_reactants_atoms_e": -0.02}]}], "rates": {"no_saddle": "The methods enter only by the reaction's free energy, so their agreement says nothing of the rate's error.", "°C": [100, 200, 300, 400], "log10_rate_constant_cm3_per_molecule_and_s": {"hard spheres": [-9.5, -9.4, -9.4, -9.3]}, "ωB97M-V_log10_chance_per_collision": [0.0, 0.0, 0.0, 0.0], "ωB97M-V_limited_at_300_°C_by": "the reactants' meeting, so this is only a ceiling, and the need to line up can make the real rate far lower"}, "doubts": ["Some of these results are doubtful; see the notes after them."], "notes_on_the_results": {"doubts": ["At 100 °C and 1 bar a complex's free energy in ωB97M-V is 145 kJ/mol under both the free reactants' and the products'. So once collisions have cooled it the pair can be held there, and the products may come far more slowly than this rate, which counts only free reactants."]}, "run_times": ["search over shapes, conformers and spins, with the learned potential OrbMol-v2, 3 runs (10 to 20 atoms): 15 to 103 s each on 4 vCPUs (AMD EPYC).", "ωB97X-D3(BJ) relaxations and vibrations, and single points in four functionals, in PySCF (10 atoms): 106 s on 4 vCPUs (AMD EPYC).", "search over shapes, conformers and spins, with the learned potential OrbMol-v2 (28 atoms): 123 s on 16 vCPUs (AMD EPYC).", "ωB97X-D3(BJ) relaxations and vibrations, and single points in four functionals, in PySCF (28 atoms): 1,302 s on 16 vCPUs (AMD EPYC).", "ωB97X-D3(BJ) relaxations and vibrations, and single points in four functionals, in PySCF, 2 runs (18 to 20 atoms): 494 to 1,255 s each on 8 vCPUs (Intel Xeon).", "search for a reaction's path, with the learned potential OrbMol-v2 (38 atoms): 3,378 s on 16 vCPUs (AMD EPYC).", "ωB97X-D3(BJ) single points along a path, in PySCF, 2 runs (38 atoms): 811 to 965 s each on 16 vCPUs (AMD EPYC, Intel Xeon).", "ωB97X-D3(BJ) relaxation of a complex, its vibrations, and single points in four functionals, in PySCF, 3 runs (38 atoms): 5,060 to 6,629 s each on 16 vCPUs (AMD EPYC)."]}